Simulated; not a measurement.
{"series": "Adsorption of ZnMe2 on bixbyite In₂O₃(111)", "what_changes": "how the surface is ended", "about": "These values are gathered from the members' own records, and the series may have further members that aren't given here. A pair of members is compared in the methods that have both. The methods disagree on it if two put it in opposite orders, each by more than any stated margin, and it's otherwise too close to tell if one is within that margin. Signs are counted likewise. A percentage is null where the mean size is within the margin. Agreement between methods doesn't show that they're right.", "quantities": [{"quantity": "adsorption energy, in eV", "methods_and_checks": ["Plane-wave PAW DFT, with one adsorbate in a periodic slab's cell. A learned potential proposed the poses, r²SCAN+rVV10 relaxed the best, and the other functionals took its lowest structure, which they relaxed again on metals and left as it was elsewhere, so another form may be lower in them. Each value is for the lowest structure found in which the adsorbate stays whole, counted from the clean slab and the free adsorbate, and is negative for binding. A member that reacted in every start, or in effect in its lowest structure, is missing. Reactions weren't searched for and no barrier was calculated, so a member with no remark on a lower product may be only metastable too. Members can also differ in their cell, as each one's coverage shows, and unlike surfaces in their slab's thickness and in how fully they're ended."], "members": [{"member": "bare bixbyite In₂O₃(111)", "note": "0.6 per nm²; Zn bonded to the surface's O at 2.07 Å; the search also met a lower product of a reaction, at -1.98 eV in r²SCAN+rVV10; that product may have a partly filled band, so its energy may depend more than usual on the coverage; its class is unchecked against measurements; its own record has a doubt", "r²SCAN+rVV10": -1.16, "rev-vdW-DF2": -0.79, "RPBE-D3": -0.77, "HSE06-D3": -1.15, "ωB97M-V": -1.13}, {"member": "fluorinated bixbyite In₂O₃(111), with 10.1 F per nm²", "note": "0.6 per nm²; Zn bonded to the surface's F at 1.91 Å; on a denser k-mesh than usual; this state may have a partly filled band, so its energy may depend more than usual on the coverage; the search also met a lower product of a reaction, at -1.78 eV in r²SCAN+rVV10; that product may have a partly filled band, so its energy may depend more than usual on the coverage; its class is unchecked against measurements; its own record has a doubt", "r²SCAN+rVV10": -0.85, "rev-vdW-DF2": -0.88, "RPBE-D3": -0.77}, {"member": "hydroxylated bixbyite In₂O₃(111), with 3.4 bridging OH per nm²", "note": "0.6 per nm²; Zn bonded to the surface's O at 2.13 Å; the search also met a lower product of a reaction, at -1.19 eV in r²SCAN+rVV10; that product may have a partly filled band, so its energy may depend more than usual on the coverage; its class is unchecked against measurements; its own record has a doubt", "r²SCAN+rVV10": -1.06, "rev-vdW-DF2": -0.7, "RPBE-D3": -0.73, "HSE06-D3": -1.06, "ωB97M-V": -1.02}], "agreement": {"margin": 0.05, "all methods": {"on_each_member's_sign": {"agree": 3, "disagree": 0}, "on_each_pair's_order": {"agree": 0, "disagree": 2, "too_close_to_tell": 1}}, "rev-vdW-DF2 against r²SCAN+rVV10": {"on_each_member's_sign": {"agree": 3, "disagree": 0}, "on_each_pair's_order": {"agree": 1, "disagree": 2}, "mean_difference": 0.233, "mean_absolute_difference_as_percent_of_the_mean_size": 24.8, "mean_absolute_difference_in_changes_between_members_as_percent_of_their_mean_size": 129.0}, "RPBE-D3 against r²SCAN+rVV10": {"on_each_member's_sign": {"agree": 3, "disagree": 0}, "on_each_pair's_order": {"agree": 0, "disagree": 0, "too_close_to_tell": 3}, "mean_difference": 0.267, "mean_absolute_difference_as_percent_of_the_mean_size": 26.1, "mean_absolute_difference_in_changes_between_members_as_percent_of_their_mean_size": 100.0}, "HSE06-D3 against r²SCAN+rVV10": {"on_each_member's_sign": {"agree": 2, "disagree": 0}, "on_each_pair's_order": {"agree": 1, "disagree": 0}, "mean_difference": 0.005, "mean_absolute_difference_as_percent_of_the_mean_size": 0.5, "mean_absolute_difference_in_changes_between_members_as_percent_of_their_mean_size": 10.0}, "ωB97M-V against r²SCAN+rVV10": {"on_each_member's_sign": {"agree": 2, "disagree": 0}, "on_each_pair's_order": {"agree": 1, "disagree": 0}, "mean_difference": 0.035, "mean_absolute_difference_as_percent_of_the_mean_size": 3.2, "mean_absolute_difference_in_changes_between_members_as_percent_of_their_mean_size": 10.0}}}]}